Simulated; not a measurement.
{"formula": "SrGe6N8", "space_group": "Imm2", "property": "elastic stiffness", "method": {"name": "r²SCAN, from the stresses under strains of about 1% with the atoms relaxed, at 0 K", "program": "dft", "known_error": "In our tests of r²SCAN on semiconductors and insulators without moments, the bulk modulus was typically 6% from the measured one (167 crystals), and the shear modulus 4%, mostly too high (57)."}, "notes": ["The constants are the independent ones, in Voigt's notation, with x along a and y in the plane of a and b.", "The first three moduli are a polycrystal's, as Hill's means of Reuss's and Voigt's bounds, and they give the sound speeds and the Debye temperature. The hydrostatic bulk modulus is a single crystal's, in the limit of zero pressure. The minimum conductivity is Cahill's estimate of what vibrations alone would carry in the same solid fully disordered, at high temperature, and isn't the crystal's.", "An elastically stable crystal can still have unstable vibrations.", "The remaining notes are on the crystal's structure and ground state.", "The gap in r²SCAN is typically 20 to 30% too narrow, by our tests."], "values": {"bulk_modulus_GPa": 119, "shear_modulus_GPa": 72.8, "young_modulus_GPa": 181, "poisson_ratio": 0.25, "elastically_stable": true, "elastic_constants_GPa": {"C11": 204, "C12": 79.1, "C13": 39.7, "C22": 228, "C23": 64.1, "C33": 280, "C44": 56.3, "C55": 81.3, "C66": 60.3}, "density_g_per_cm3": 5.17, "hydrostatic_bulk_modulus_GPa": 118, "bulk_modulus_bounds_GPa": [118, 120], "shear_modulus_bounds_GPa": [70.8, 74.9], "universal_anisotropy_index": 0.3, "bulk_over_shear_modulus": 1.64, "young_moduli_along_x_y_z_GPa": [176, 189, 260], "linear_compressibilities_along_x_y_z_per_TPa": [3.45, 2.48, 2.52], "longitudinal_sound_speed_km_per_s": 6.46, "transverse_sound_speed_km_per_s": 3.75, "mean_sound_speed_km_per_s": 4.16, "debye_temperature_K": 519, "minimum_lattice_thermal_conductivity_W_per_m_K": 1.4}, "structure": {"cell": {"a": 8.277, "b": 9.698, "c": 5.081}, "sites": [["Sr", "2a", 0, 0, 0], ["Ge", "4d", 0, 0.3754, 0.4875], ["Ge", "8e", 0.2054, 0.3406, -0.0003], ["N", "4c", 0.1989, 0, 0.5889], ["N", "4d", 0, 0.3088, 0.1457], ["N", "8e", 0.1871, 0.3096, 0.6407]], "relaxed_in": "r²SCAN", "starting_structure": "a guess, made by putting other elements into another crystal's structure, and relaxing or resizing it with learned potentials"}, "ground_state": {"method": "r²SCAN", "program": "dft", "energy_above_hull_meV_per_atom": 0, "magnetic_order": "none"}, "run_times": {"this_property": ["r²SCAN relaxation in a fixed cell for the elastic constants, 7 runs (15 atoms, 96 k-points): from 13 s (3 steps) to 32 s (6 steps) on 16 vCPUs (AMD EPYC), summing to 2.7 min."]}}